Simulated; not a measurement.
{"formula": "In2Se5", "space_group": "Cc", "property": "infrared spectrum", "method": {"name": "r²SCAN+rVV10, from the harmonic vibrations at Γ and the Born charges, with the response to a field in r²SCAN", "program": "dft", "known_error": "In our tests of r²SCAN on 200 measured infrared and Raman lines of 41 crystals, half of the frequencies were within 1.6% and nine in ten within 7%, soft ones worst, but no intensity was compared with a measurement."}, "notes": ["By symmetry, the optical modes are 19A′ + 20A″, seen in both Raman and infrared spectra.", "Only a few kinds of bond are examined in naming a mode's motion, so it may also stretch others.", "The lines are at their harmonic, transverse frequencies. Stability away from Γ wasn't calculated. Intensities are areas, averaged over directions and for a mole of the formula as it's written. A relative one has the largest as 100. Brackets give the direction of the field that is absorbed. Only the main shares of the kinetic energy are given.", "The remaining notes are on the crystal's structure and ground state.", "The gap in r²SCAN+rVV10 is typically 20 to 30% too narrow, by our tests."], "structure": {"cell": {"a": 4.091, "b": 15.516, "c": 12.247, "beta": 93.76}, "sites": [["In", "4a", 0, -0.0025, 0], ["In", "4a", 0.0418, 0.3797, 0.1914], ["Se", "4a", 0.0438, 0.0156, 0.7234], ["Se", "4a", 0.0786, 0.311, 0.6002], ["Se", "4a", 0.405, 0.3442, 0.4496], ["Se", "4a", 0.4629, 0.2765, 0.7476], ["Se", "4a", 0.4907, 0.1058, 0.4704]], "relaxed_in": "r²SCAN+rVV10", "starting_structure": "a guess, made by putting other elements into another crystal's structure, and relaxing or resizing it with learned potentials"}, "values": {"infrared_active_lines": 39, "strongest_line_cm-1": 173, "its_intensity_km_per_mol": 239, "total_intensity_km_per_mol": 986, "highest_polar_longitudinal_frequency_cm-1": 253, "lines": [{"frequency_cm-1": 25, "symmetry": "A′ (⊥ b)", "relative_intensity": 0, "raman_active": true, "kinetic_energy": "Se 62%, In 38%"}, {"frequency_cm-1": 28, "symmetry": "A″ (∥ b)", "relative_intensity": 0, "raman_active": true, "kinetic_energy": "In 51%, Se 49%"}, {"frequency_cm-1": 38, "symmetry": "A′ (⊥ b)", "relative_intensity": 2, "raman_active": true, "kinetic_energy": "Se 54%, In 46%"}, {"frequency_cm-1": 41, "symmetry": "A″ (∥ b)", "relative_intensity": 0, "raman_active": true, "kinetic_energy": "In 60%, Se 40%"}, {"frequency_cm-1": 42, "symmetry": "A′ (⊥ b)", "relative_intensity": 8, "raman_active": true, "kinetic_energy": "Se 71%, In 29%"}, {"frequency_cm-1": 46, "symmetry": "A″ (∥ b)", "relative_intensity": 0, "raman_active": true, "kinetic_energy": "Se 79%, In 21%"}, {"frequency_cm-1": 50, "symmetry": "A′ (⊥ b)", "relative_intensity": 7, "raman_active": true, "kinetic_energy": "Se 65%, In 35%"}, {"frequency_cm-1": 51, "symmetry": "A″ (∥ b)", "relative_intensity": 0, "raman_active": true, "kinetic_energy": "Se 59%, In 41%"}, {"frequency_cm-1": 58, "symmetry": "A″ (∥ b)", "relative_intensity": 1, "raman_active": true, "kinetic_energy": "Se 93%"}, {"frequency_cm-1": 64, "symmetry": "A″ (∥ b)", "relative_intensity": 0, "raman_active": true, "kinetic_energy": "In 65%, Se 35%"}, {"frequency_cm-1": 65, "symmetry": "A′ (⊥ b)", "relative_intensity": 0, "raman_active": true, "kinetic_energy": "In 67%, Se 33%"}, {"frequency_cm-1": 80, "symmetry": "A′ (⊥ b)", "relative_intensity": 1, "raman_active": true, "kinetic_energy": "In 63%, Se 37%"}, {"frequency_cm-1": 87, "symmetry": "A″ (∥ b)", "relative_intensity": 0, "raman_active": true, "kinetic_energy": "In 61%, Se 39%"}, {"frequency_cm-1": 91, "symmetry": "A′ (⊥ b)", "relative_intensity": 3, "raman_active": true, "kinetic_energy": "Se 94%"}, {"frequency_cm-1": 91, "symmetry": "A″ (∥ b)", "relative_intensity": 4, "raman_active": true, "kinetic_energy": "Se 94%"}, {"frequency_cm-1": 107, "symmetry": "A′ (⊥ b)", "relative_intensity": 1, "raman_active": true, "kinetic_energy": "Se 96%"}, {"frequency_cm-1": 108, "symmetry": "A″ (∥ b)", "relative_intensity": 2, "raman_active": true, "kinetic_energy": "Se 93%"}, {"frequency_cm-1": 119, "symmetry": "A″ (∥ b)", "relative_intensity": 0, "raman_active": true, "kinetic_energy": "Se 97%"}, {"frequency_cm-1": 124, "symmetry": "A′ (⊥ b)", "relative_intensity": 20, "raman_active": true, "kinetic_energy": "Se 97%"}, {"frequency_cm-1": 140, "symmetry": "A′ (⊥ b)", "relative_intensity": 55, "raman_active": true, "kinetic_energy": "Se 81%, In 19%"}, {"frequency_cm-1": 149, "symmetry": "A″ (∥ b)", "relative_intensity": 14, "raman_active": true, "kinetic_energy": "Se 80%, In 20%"}, {"frequency_cm-1": 152, "symmetry": "A′ (⊥ b)", "relative_intensity": 0, "raman_active": true, "kinetic_energy": "Se 79%, In 21%"}, {"frequency_cm-1": 153, "symmetry": "A″ (∥ b)", "relative_intensity": 16, "raman_active": true, "kinetic_energy": "Se 81%, In 19%"}, {"frequency_cm-1": 173, "symmetry": "A″ (∥ b)", "relative_intensity": 0, "raman_active": true, "kinetic_energy": "Se 94%"}, {"frequency_cm-1": 173, "symmetry": "A′ (⊥ b)", "relative_intensity": 100, "raman_active": true, "kinetic_energy": "Se 65%, In 35%"}, {"frequency_cm-1": 174, "symmetry": "A″ (∥ b)", "relative_intensity": 0, "raman_active": true, "kinetic_energy": "Se 69%, In 31%"}, {"frequency_cm-1": 176, "symmetry": "A′ (⊥ b)", "relative_intensity": 7, "raman_active": true, "kinetic_energy": "Se 97%"}, {"frequency_cm-1": 184, "symmetry": "A′ (⊥ b)", "relative_intensity": 29, "raman_active": true, "kinetic_energy": "Se 78%, In 22%"}, {"frequency_cm-1": 185, "symmetry": "A″ (∥ b)", "relative_intensity": 2, "raman_active": true, "kinetic_energy": "Se 68%, In 32%"}, {"frequency_cm-1": 187, "symmetry": "A′ (⊥ b)", "relative_intensity": 33, "raman_active": true, "kinetic_energy": "Se 68%, In 32%"}, {"frequency_cm-1": 196, "symmetry": "A″ (∥ b)", "relative_intensity": 2, "raman_active": true, "kinetic_energy": "Se 73%, In 27%"}, {"frequency_cm-1": 220, "symmetry": "A′ (⊥ b)", "relative_intensity": 20, "raman_active": true, "kinetic_energy": "Se 91%", "motion": "stretches Se–Se"}, {"frequency_cm-1": 223, "symmetry": "A″ (∥ b)", "relative_intensity": 7, "raman_active": true, "kinetic_energy": "Se 94%", "motion": "stretches Se–Se"}, {"frequency_cm-1": 229, "symmetry": "A′ (⊥ b)", "relative_intensity": 10, "raman_active": true, "kinetic_energy": "Se 82%, In 18%", "motion": "stretches Se–Se"}, {"frequency_cm-1": 230, "symmetry": "A″ (∥ b)", "relative_intensity": 38, "raman_active": true, "kinetic_energy": "Se 71%, In 29%"}, {"frequency_cm-1": 245, "symmetry": "A″ (∥ b)", "relative_intensity": 4, "raman_active": true, "kinetic_energy": "Se 53%, In 47%"}, {"frequency_cm-1": 246, "symmetry": "A′ (⊥ b)", "relative_intensity": 10, "raman_active": true, "kinetic_energy": "Se 76%, In 24%", "motion": "stretches Se–Se"}, {"frequency_cm-1": 248, "symmetry": "A′ (⊥ b)", "relative_intensity": 3, "raman_active": true, "kinetic_energy": "In 52%, Se 48%"}, {"frequency_cm-1": 250, "symmetry": "A″ (∥ b)", "relative_intensity": 9, "raman_active": true, "kinetic_energy": "Se 75%, In 25%", "motion": "stretches Se–Se"}]}, "ground_state": {"method": "r²SCAN+rVV10", "program": "dft", "energy_above_hull_meV_per_atom": 19, "magnetic_order": "none"}, "notes_on_the_results": {"notes": ["The Born charges, as means over directions and each element's atoms, are 2.84 for In and −1.14 for Se. A line's dipole needn't follow from the mean Born charges, since their principal values run from 2.21 to 3.53 for In and from −2.57 to 2.25 for Se.", "The remaining notes are on the crystal's structure and ground state.", "An estimate puts this formula's other structure higher. It rests on a stored DFT result in the DFT code's r²SCAN, shifted by a fit to the scale of the DFT code's r²SCAN+rVV10. Only the shift depends on a structure that a learned potential relaxed."]}, "run_times": {"this_property": ["r²SCAN+rVV10 finite-difference Γ-point phonons with their ground state (14 atoms, 45 k-points): 5.7 min on 16 vCPUs (AMD EPYC).", "r²SCAN DFPT permittivity and Born charges with their ground state (14 atoms, 45 k-points, further k-points of its own for the field's response): 1.7 min on 16 vCPUs (AMD EPYC).", "Together these used 2.0 vCPU-hours."]}}